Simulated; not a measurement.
{"series": "Thermal ALD on Mo₃Si(110) from MoOCl4", "what_changes": "the co-reactant", "about": "These values are gathered from the members' own records, and the series may have further members that aren't given here. A pair of members is compared in the methods that have both. The methods disagree on it if two put it in opposite orders, each by more than any stated margin, and it's otherwise too close to tell if one is within that margin. Signs are counted likewise. A percentage is null where the mean size is within the margin. Agreement between methods doesn't show that they're right.", "quantities": [{"quantity": "the width of the film's window of self-limited growth up to 400 °C, in K (25 for each temperature in it)", "methods_and_checks": ["Our own mean-field simulations of thermal ALD on one face of the film, every 25 °C from 50 to 650 °C, with rate constants from plane-wave DFT: rev-vdW-DF2's structures and vibrations, and each functional's single points. Doses are 10 Pa of the precursor for 2 s and 100 Pa of each co-reactant for 10 s. optB88-vdW is close kin to rev-vdW-DF2, and RPBE has no dispersion, which can give a molecule a false barrier to landing. The model has only the film's own surface and buries free carbon only where a quantity says so, so it can miss the decomposition that ends a real window. It assumes that by-products never return, so that an uphill cycle can run, that a dose of Si or B limits itself, and that just one layer of a compound film can react in a cycle, and mixes freely. It also assumes that H and a co-reactant's own species don't crowd the precursor's, though in DFT's layers they do. Many windows rest on that, so a note gives rev-vdW-DF2's value with shared crowding where it differs. Each cycle has its own list of steps, whose choice can change a carbon-bearing precursor's growth hundreds of times, and decide whether there is any. A full layer can jam, since a step's products need their whole size in it, which can give a false lack of growth. Growth can be very sensitive to those sizes: making one residue 7% smaller cut one cycle's a hundredfold, and giving fragments that differ only in H their own sizes, in place of one, moved some onsets by over 200 K, in several functionals alike. Growth counts as the film's where it's near its composition, the precursor doesn't go on depositing with its residues, and no one foreign solid stays favoured, with over one atom a nm² of its foreign elements on the face, through all the doses (in unlimited growth, the precursor's) of the last cycle, or of most of the last ones where they swing. One usually is after some dose, so a real film may be impure. Growth doesn't count as self-limited where a longer dose of the precursor, or of a co-reactant with Al or Zn, was found to raise the deposit steeply, to several layers. All four functionals put every checked deposition from a halide, a carbonyl or RuO4 too far uphill, by about half of its enthalpy's mean size, so a lack of growth, or etching, may be false even where they agree. This model missed our pass mark against published processes (70% of each outcome right, and temperatures within 50 K, better than guessing their median and 75% in order). So did an earlier version, whose cases guided its changes. It ran at its own doses, on flat faces, and is fitted to no case, but wasn't built blind to any. Growth counted, self-limited or not, at any temperature that the paper tried, unless one foreign solid stayed favoured. The figures are rev-vdW-DF2's. Its new cases are too few for a pass. Of 6 processes that grew the metal, it grew it in 3, but all of those are just old cases with one more dose. In 6 that grew an oxide or a nitride, it grew no metal, but nothing else either. For 7 precursors, its temperatures of decomposition were a mean 219 K from the published ones (42% of the absolute temperature; +162 K with its sign), or 120 K (23%; +40 K) if their carbon can become graphite, against 85 K for guessing their median. Many of the published ones are only upper bounds, and one is disputed. On the old cases, which are no test of the changes, it grew the metal in 19 of the 24 that did (RPBE in 4, and rev-vdW-DF2 in 2 if every adsorbate crowds every other), and wrongly in 3 of the 11 that didn't. It was off by 78 K (16%; +58 K) in 18 lowest reported temperatures of growth, against 47 K for guessing, and by 267 K (50%; +255 K) in 8 of decomposition, or 126 K (24%; +37 K) with graphite, against 86 K. Temperatures outside 50 to 650 °C count as those ends, and without graphite 9 of the 15 precursors didn't decompose below 650 °C. Most of the processes that grew the metal burn the ligands of Ru, Rh or Ir, and none confirms the model's growth from a chloride, or of a silicide or an aluminide. The model also missed our pass mark on published processes for Co, Cu, Ni, Pt, W and four nitrides, with no silicide or aluminide among them. They were listed beforehand, but the model was then changed after runs on closely related cycles, and a few weren't calculated. In rev-vdW-DF2 it grew the metal in 13 of 15 that did (7 if every adsorbate crowds every other, and 4 in RPBE), though two of those were only a Cu precursor's own decomposition. The count stayed at 13 until more of nitrogen's steps were added, which made it 14, but that came after these results had been seen, so the gain is no test. It grew the metal in just 2 of 12 more that had been set aside as poorer tests. It grew a conducting nitride in 2 of 10 that did, and only from 450 °C. Of 28 that gave an oxide, another nitride or nothing, it wrongly grew the conductor in 11 (4 with that crowding), and nothing in 14. With O₂ or O₃ as the only co-reactant, all 12 processes of Co, Cu, Ni and W really gave oxides, but it gave the metal in 7. It was off by a mean 122 K (23% of the absolute temperature; +89 K with its sign) in 11 lowest reported temperatures of growth, most of all on the nitrides, against 79 K for guessing their median. In 11 temperatures of decomposition, many only bounds and none on Cu or Ni, it was off by 264 K (51%; +264 K), or 135 K (26%; +84 K) with graphite, against 66 K. Those figures count as 650 °C the 2 that didn't grow below that, and the 7 that didn't decompose (1 with graphite)."], "members": [{"member": "Si2Cl6 and then H2", "note": "SiO leaves as fast as its vapour pressure in the model allows at 550 to 650 °C in rev-vdW-DF2; 550 to 650 °C in optB88-vdW. That rate is an upper bound, and the pressure can be several powers of ten off, so any etching, onset or end of growth there is unsure. At 350 °C in r²SCAN+rVV10; 400 °C in optB88-vdW the cycles don't settle, but swing, and their mean is given. Such swings need the model's uniform layer, and may not be real. Up to 400 °C the film is etched as MoOCl3 in only some functionals (75 to 400 °C in RPBE), so that may be their error. Up to 400 °C the film is etched as MoO2Cl2 in only some functionals (200 to 250 and 400 °C in rev-vdW-DF2; 225 to 300 and 400 °C in optB88-vdW), so that may be their error. In rev-vdW-DF2 at 200 to 400 °C a dose converts or removes nearly all of the main solid in the one layer within reach, so with a deeper reach it might go on. Near or below the simulated amounts of O*, DFT's layers rebuild the face or react, so their saturation is unsure, and a real face may go on reacting.", "rev-vdW-DF2": 0.0, "r²SCAN+rVV10": 0.0, "optB88-vdW": 0.0, "RPBE": 0.0}, {"member": "Si2H6", "note": "MoCl4 or MoOCl3 or SiO leaves as fast as its vapour pressure in the model allows at 550 to 650 °C in rev-vdW-DF2; 50 and 550 to 650 °C in optB88-vdW; 425 to 500 °C in RPBE. That rate is an upper bound, and the pressure can be several powers of ten off, so any etching, onset or end of growth there is unsure. At 150 to 175 °C in RPBE the cycles don't settle, but swing, and their mean is given. Such swings need the model's uniform layer, and may not be real. Up to 400 °C the film is etched as MoOCl3 in only some functionals (125 to 400 °C in RPBE), so that may be their error. In rev-vdW-DF2 at 50 to 400 °C a dose converts or removes nearly all of the main solid in the one layer within reach, so with a deeper reach it might go on. Near or below the simulated amounts of O*, DFT's layers rebuild the face or react, so their saturation is unsure, and a real face may go on reacting.", "rev-vdW-DF2": 0.0, "r²SCAN+rVV10": 0.0, "optB88-vdW": 0.0, "RPBE": 0.0}, {"member": "Si3H8", "note": "MoCl4 or MoOCl3 or SiO leaves as fast as its vapour pressure in the model allows at 550 to 650 °C in rev-vdW-DF2; 50 and 550 to 650 °C in optB88-vdW; 425 to 500 °C in RPBE. That rate is an upper bound, and the pressure can be several powers of ten off, so any etching, onset or end of growth there is unsure. At 400 °C in optB88-vdW; 150 to 200 °C in RPBE the cycles don't settle, but swing, and their mean is given. Such swings need the model's uniform layer, and may not be real. Up to 400 °C the film is etched as MoOCl3 in only some functionals (125 to 400 °C in RPBE), so that may be their error. In rev-vdW-DF2 at 50 to 400 °C a dose converts or removes nearly all of the main solid in the one layer within reach, so with a deeper reach it might go on. Near or below the simulated amounts of O*, DFT's layers rebuild the face or react, so their saturation is unsure, and a real face may go on reacting.", "rev-vdW-DF2": 0.0, "r²SCAN+rVV10": 0.0, "optB88-vdW": 0.0, "RPBE": 0.0}, {"member": "SiCl4 and then H2", "note": "At 350 to 400 °C in r²SCAN+rVV10 the cycles don't settle, but swing, and their mean is given. Such swings need the model's uniform layer, and may not be real. In rev-vdW-DF2 at 325 to 400 °C a dose converts or removes nearly all of the main solid in the one layer within reach, so with a deeper reach it might go on. Near or below the simulated amounts of O*, DFT's layers rebuild the face or react, so their saturation is unsure, and a real face may go on reacting.", "rev-vdW-DF2": 0.0, "r²SCAN+rVV10": 0.0, "optB88-vdW": 0.0, "RPBE": 0.0}, {"member": "SiH2Cl2", "note": "MoCl4 or MoOCl3 or SiO leaves as fast as its vapour pressure in the model allows at 550 to 650 °C in rev-vdW-DF2; 50 and 550 to 650 °C in optB88-vdW; 425 to 500 °C in RPBE. That rate is an upper bound, and the pressure can be several powers of ten off, so any etching, onset or end of growth there is unsure. At 100 to 150 °C in RPBE the cycles don't settle, but swing, and their mean is given. Such swings need the model's uniform layer, and may not be real. Up to 400 °C the film is etched as MoOCl3 in only some functionals (100 to 400 °C in RPBE), so that may be their error. In rev-vdW-DF2 at 50 and 200 to 400 °C a dose converts or removes nearly all of the main solid in the one layer within reach, so with a deeper reach it might go on. Near or below the simulated amounts of O*, DFT's layers rebuild the face or react, so their saturation is unsure, and a real face may go on reacting.", "rev-vdW-DF2": 0.0, "r²SCAN+rVV10": 0.0, "optB88-vdW": 0.0, "RPBE": 0.0}, {"member": "SiH2I2", "note": "MoCl4 or MoOCl3 or SiO leaves as fast as its vapour pressure in the model allows at 550 to 650 °C in rev-vdW-DF2; 50 and 550 to 650 °C in optB88-vdW; 425 to 500 °C in RPBE. That rate is an upper bound, and the pressure can be several powers of ten off, so any etching, onset or end of growth there is unsure. At 125 to 225 °C in RPBE the cycles don't settle, but swing, and their mean is given. Such swings need the model's uniform layer, and may not be real. Up to 400 °C the film is etched as MoOCl3 in only some functionals (100 to 400 °C in RPBE), so that may be their error. In rev-vdW-DF2 at 50 to 400 °C a dose converts or removes nearly all of the main solid in the one layer within reach, so with a deeper reach it might go on. Near or below the simulated amounts of O*, DFT's layers rebuild the face or react, so their saturation is unsure, and a real face may go on reacting.", "rev-vdW-DF2": 0.0, "r²SCAN+rVV10": 0.0, "optB88-vdW": 0.0, "RPBE": 0.0}, {"member": "SiH3CH3", "note": "MoCl4 or MoOCl3 or SiO leaves as fast as its vapour pressure in the model allows at 550 to 650 °C in rev-vdW-DF2; 50 and 550 to 650 °C in optB88-vdW; 425 to 500 °C in RPBE. That rate is an upper bound, and the pressure can be several powers of ten off, so any etching, onset or end of growth there is unsure. Up to 400 °C the film is etched as MoOCl3 in only some functionals (75 to 400 °C in RPBE), so that may be their error. In rev-vdW-DF2 at 200 to 225 and 275 to 400 °C a dose converts or removes nearly all of the main solid in the one layer within reach, so with a deeper reach it might go on. Near or below the simulated amounts of O*, DFT's layers rebuild the face or react, so their saturation is unsure, and a real face may go on reacting.", "rev-vdW-DF2": 0.0, "r²SCAN+rVV10": 0.0, "optB88-vdW": 0.0, "RPBE": 0.0}, {"member": "SiH3Cl", "note": "MoOCl3 or SiO leaves as fast as its vapour pressure in the model allows at 550 to 650 °C in rev-vdW-DF2; 50 and 550 to 650 °C in optB88-vdW; 425 to 500 °C in RPBE. That rate is an upper bound, and the pressure can be several powers of ten off, so any etching, onset or end of growth there is unsure. At 150 to 200 °C in RPBE the cycles don't settle, but swing, and their mean is given. Such swings need the model's uniform layer, and may not be real. Up to 400 °C the film is etched as MoOCl3 in only some functionals (125 to 400 °C in RPBE), so that may be their error. In rev-vdW-DF2 at 50 to 125 and 200 to 400 °C a dose converts or removes nearly all of the main solid in the one layer within reach, so with a deeper reach it might go on. Near or below the simulated amounts of O*, DFT's layers rebuild the face or react, so their saturation is unsure, and a real face may go on reacting.", "rev-vdW-DF2": 0.0, "r²SCAN+rVV10": 0.0, "optB88-vdW": 0.0, "RPBE": 0.0}, {"member": "SiH3N(CH3)2", "note": "MoCl4 or MoOCl3 or SiO leaves as fast as its vapour pressure in the model allows at 550 to 650 °C in rev-vdW-DF2; 50 and 550 to 650 °C in optB88-vdW; 425 to 500 °C in RPBE. That rate is an upper bound, and the pressure can be several powers of ten off, so any etching, onset or end of growth there is unsure. At 100 to 200 °C in RPBE the cycles don't settle, but swing, and their mean is given. Such swings need the model's uniform layer, and may not be real. Up to 400 °C the film is etched as MoOCl3 in only some functionals (125 to 400 °C in RPBE), so that may be their error. In rev-vdW-DF2 at 50 to 125 and 200 to 400 °C a dose converts or removes nearly all of the main solid in the one layer within reach, so with a deeper reach it might go on. Near or below the simulated amounts of O*, DFT's layers rebuild the face or react, so their saturation is unsure, and a real face may go on reacting.", "rev-vdW-DF2": 0.0, "r²SCAN+rVV10": 0.0, "optB88-vdW": 0.0, "RPBE": 0.0}, {"member": "SiH4", "note": "MoCl4 or MoOCl3 or SiO leaves as fast as its vapour pressure in the model allows at 550 to 650 °C in rev-vdW-DF2; 50 and 550 to 650 °C in optB88-vdW; 425 to 500 °C in RPBE. That rate is an upper bound, and the pressure can be several powers of ten off, so any etching, onset or end of growth there is unsure. At 150 °C in RPBE the cycles don't settle, but swing, and their mean is given. Such swings need the model's uniform layer, and may not be real. Up to 400 °C the film is etched as MoOCl3 in only some functionals (125 to 400 °C in RPBE), so that may be their error. In rev-vdW-DF2 at 50 to 400 °C a dose converts or removes nearly all of the main solid in the one layer within reach, so with a deeper reach it might go on. Near or below the simulated amounts of O*, DFT's layers rebuild the face or react, so their saturation is unsure, and a real face may go on reacting.", "rev-vdW-DF2": 0.0, "r²SCAN+rVV10": 0.0, "optB88-vdW": 0.0, "RPBE": 0.0}, {"member": "SiH4 and then H2", "note": "MoCl4 or MoOCl3 or SiO leaves as fast as its vapour pressure in the model allows at 550 to 650 °C in rev-vdW-DF2; 50 and 550 to 650 °C in optB88-vdW; 425 to 500 °C in RPBE. That rate is an upper bound, and the pressure can be several powers of ten off, so any etching, onset or end of growth there is unsure. At 150 to 175 °C in RPBE the cycles don't settle, but swing, and their mean is given. Such swings need the model's uniform layer, and may not be real. Up to 400 °C the film is etched as MoOCl3 in only some functionals (125 to 400 °C in RPBE), so that may be their error. In rev-vdW-DF2 at 50 to 400 °C a dose converts or removes nearly all of the main solid in the one layer within reach, so with a deeper reach it might go on. Near or below the simulated amounts of O*, DFT's layers rebuild the face or react, so their saturation is unsure, and a real face may go on reacting.", "rev-vdW-DF2": 0.0, "r²SCAN+rVV10": 0.0, "optB88-vdW": 0.0, "RPBE": 0.0}, {"member": "SiHCl3 and then H2", "note": "SiO leaves as fast as its vapour pressure in the model allows at 550 to 650 °C in rev-vdW-DF2; 550 to 650 °C in optB88-vdW. That rate is an upper bound, and the pressure can be several powers of ten off, so any etching, onset or end of growth there is unsure. At 200 °C in rev-vdW-DF2; 200, 300 and 375 °C in optB88-vdW the cycles don't settle, but swing, and their mean is given. Such swings need the model's uniform layer, and may not be real. Up to 400 °C the film is etched as MoOCl3 in only some functionals (275 and 400 °C in rev-vdW-DF2; 225 to 300 °C in optB88-vdW; 75 to 400 °C in RPBE), so that may be their error. Up to 400 °C the film is etched as MoO2Cl2 in only some functionals (375 to 400 °C in optB88-vdW), so that may be their error. In rev-vdW-DF2 at 175 to 400 °C a dose converts or removes nearly all of the main solid in the one layer within reach, so with a deeper reach it might go on. Near or below the simulated amounts of O*, DFT's layers rebuild the face or react, so their saturation is unsure, and a real face may go on reacting.", "rev-vdW-DF2": 0.0, "r²SCAN+rVV10": 0.0, "optB88-vdW": 0.0, "RPBE": 0.0}], "agreement": {"margin": 25.0, "all methods but RPBE": {"on_each_member's_sign": {"agree": 0, "disagree": 0, "too_close_to_tell": 12}, "on_each_pair's_order": {"agree": 0, "disagree": 0, "too_close_to_tell": 66}}, "all methods": {"on_each_member's_sign": {"agree": 0, "disagree": 0, "too_close_to_tell": 12}, "on_each_pair's_order": {"agree": 0, "disagree": 0, "too_close_to_tell": 66}}, "r²SCAN+rVV10 against rev-vdW-DF2": {"on_each_member's_sign": {"agree": 0, "disagree": 0, "too_close_to_tell": 12}, "on_each_pair's_order": {"agree": 0, "disagree": 0, "too_close_to_tell": 66}, "mean_difference": 0.0, "mean_absolute_difference_as_percent_of_the_mean_size": null, "mean_absolute_difference_in_changes_between_members_as_percent_of_their_mean_size": null}, "optB88-vdW against rev-vdW-DF2": {"on_each_member's_sign": {"agree": 0, "disagree": 0, "too_close_to_tell": 12}, "on_each_pair's_order": {"agree": 0, "disagree": 0, "too_close_to_tell": 66}, "mean_difference": 0.0, "mean_absolute_difference_as_percent_of_the_mean_size": null, "mean_absolute_difference_in_changes_between_members_as_percent_of_their_mean_size": null}, "RPBE against rev-vdW-DF2": {"on_each_member's_sign": {"agree": 0, "disagree": 0, "too_close_to_tell": 12}, "on_each_pair's_order": {"agree": 0, "disagree": 0, "too_close_to_tell": 66}, "mean_difference": 0.0, "mean_absolute_difference_as_percent_of_the_mean_size": null, "mean_absolute_difference_in_changes_between_members_as_percent_of_their_mean_size": null}}}]}